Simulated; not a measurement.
{"material": "Ibam V₆Si₅(010) on I4/mmm Na₂HgO₂(001)", "family": "metals on semiconductors and insulators", "design": {"substrate": "Na2HgO2", "film": "V6Si5", "fit": 1}, "method": "One abrupt interface between two stoichiometric slabs in vacuum, at 0 K, with the film strained to the substrate. Indices are on the axes of each space group's standard setting. Each crystal was relaxed beforehand in r²SCAN+rVV10 in VASP. The learned potential PET-MAD ranked its faces and endings, and with D3 chose the arrangement, and but for magnetic metals and some other magnets set the film's thinning and inner displacements and each slab's far face, which DFT holds as they are. r²SCAN+rVV10 in our DFT code (PAW, 480 eV, dipole correction) relaxed up to 6 Å on each side of the interface, and the same atoms of each slab alone, for up to three pairs of endings. The values are those of the pair with the highest work of separation less the cost of its two cuts, which is the potential's less what the bare slabs gain in DFT. Band edges are those of the unstrained bulk crystals in HSE06, plus any spin–orbit shift from r²SCAN in VASP, lined up by the atoms' potentials in each slab's middle, and followed to the interface along any field there.", "check_against_measurements": {"summary": "The barriers were compared with published measurements on 249 pairs, whatever face was measured and with a pair's two barriers related by its measured gap, and were 0.45 eV off for electrons and 0.53 for holes (root mean square), with the largest misses on wide gaps. Their differences between two substrates under one metal beat predicting none, though for electrons only narrowly without the gaps of over 5 eV, but those between two metals on one substrate didn't: they were 0.44 eV off against 0.38, though 70% of those measured at 0.2 eV or more had the right sign. The works were compared with those of 62 pairs, mostly from liquid drops on ceramics or glass and then raised by 28% (the median by which the solid metals' calculated surface energies exceed their liquids' measured surface tensions), and were 0.76 J/m² too high on average, most of all on nitrides, SiC and diamond, and their differences were worse than predicting none (1.04 against 0.54 J/m²). The dipole is unchecked. Where two metals' barriers were calculated to differ by 0.65 eV or more, the measured difference was typically a third of that, so a ranking of metals is the calculation's, and may not hold in real contacts. The 25 electron barriers that were calculated at 0.6 eV or less, with 1.5 eV or more for holes, were 0.5 eV too low on average. About a fifth of the library was added after this comparison: most of its magnets, ordered alloys and semimetals, every crystal of over 24 atoms, and those with Pr, Nd or a noble gas. Eleven electron barriers with those metals, seven of them Cr's, were then 0.77 eV off, or 0.43 without Cr on BN, which was 2.2 eV too low. Three more were stopped unfinished.", "properties": {"electron barrier": {"bar": "missed, with an error in a change of substrate of 0.63 eV, against a bar of 0.40 and 1.31 for predicting no change", "least_change_taken_as_resolved": "0.65 eV"}, "hole barrier": {"bar": "missed, with an error in a change of substrate of 0.80 eV, against a bar of 0.40 and 1.71 for predicting no change", "least_change_taken_as_resolved": "0.8 eV"}}, "failed": {"a barrier's change between two metals on one substrate": "an error of 0.44 eV, against a bar of 0.40 and 0.38 for predicting no change", "work of separation": "an error in a change of 1.04 J/m², against a bar of 0.45 and 0.54 for predicting no change"}}, "known_limit": "Against measurements of liquid metals on crystals with a gap, this method's works of separation did worse than predicting no change. They are those of ideal, clean faces, and can be many times the measured ones, above all on diamond, SiC and nitrides. Our DFT code often warns that a k-mesh, which is shifted off Γ, lacks the crystal's symmetry. For 107 bulk crystals with that warning, the HSE06 gaps were within 0.1 eV of VASP's. Its effect on the slabs is untested.", "warnings": ["Nothing tests how far the two crystals would react in time, or whether this interface could be grown. Other faces, endings or oxygen contents can give very different values."], "caution": "Some of these results are doubtful; see the notes after them.", "substrate": {"formula": "Na2HgO2", "space_group": "I4/mmm", "lattice_lengths_A": [3.349, 3.349, 13.312], "face": "(001)", "cells_in_the_ending": 1, "outer_planes_before_relaxing": "Na, O at 0.4 Å, Hg at 2.4 Å", "on_the_relaxed_bare_face": "each element's outermost atom lies at a depth of 0.0 Å for Na, 0.3 Å for O and 2.3 Å for Hg", "hse06_gap_eV": 2.79, "r2scan_rvv10_gap_without_spin_orbit_coupling_eV": 1.97, "spin_orbit_coupling_included": true, "bare_ionisation_energy_eV": 4.48, "bare_electron_affinity_eV": 1.69}, "film": {"formula": "V6Si5", "space_group": "Ibam", "lattice_lengths_A": [7.438, 15.801, 4.793], "face": "(010)", "cells_in_the_ending": 1, "outer_planes_before_relaxing": "V₂Si₂, V₂ at 1.3 Å, V₂ at 2.0 Å, Si₂ at 2.4 Å", "on_the_relaxed_bare_face": "each element's outermost atom lies at a depth of 0.0 Å for Si and 0.4 Å for V", "note": "The lattice lengths are the unstrained crystal's, and the bare levels the strained film's.", "bare_work_function_eV": 4.18}, "fit": "2 cells of V₆Si₅(010) on 6 of Na₂HgO₂(001), with [001] along [1-10], in 67.3 Å² and 178 atoms; the film is strained by −1.2% and −4.5% in the plane and +2.6% along its normal", "values": {"electron_barrier_eV": 1.83, "hole_barrier_eV": 0.96, "work_of_separation_J_per_m2": 2.19, "shortest_distance_across_A": 1.66, "interface_dipole_eV": 0.66}, "standard_errors": {}, "definitions": {"electron_barrier_eV": "The substrate's conduction edge less the Fermi level.", "hole_barrier_eV": "The Fermi level less the substrate's valence edge.", "work_of_separation_J_per_m2": "The energy to part the interface into two relaxed slabs, with the film still strained.", "shortest_distance_across_A": "The shortest distance between an atom of the substrate and one of the film.", "interface_dipole_eV": "How far joining raises the film's levels against the substrate's, from where a common vacuum level puts them."}, "search": ["the learned potential PET-MAD, with D3's dispersion, relaxed 30 placings of 3 pairs of endings, and has a work of separation of 2.44 J/m² for this one", "Na₂HgO₂ ends, before relaxing and in one cell of its face, in Na, O at 0.4 Å, Hg at 2.4 Å", "V₆Si₅ ends, before relaxing and in one cell of its face, in V₂Si₂, V₂ at 1.3 Å, V₂ at 2.0 Å, Si₂ at 2.4 Å"], "other_endings": [], "bonding": "shortest distance across 1.66 Å (V–O, the film's atom first); contacts within 1.17 times their covalent radii and 0.7 Å of both atoms' shortest: V–O 5.9 per nm² at 1.66–1.67 Å, Si–Na 11.9 per nm² at 3.16–3.24 Å", "structure": {"cell_A": [[3.349, 3.349, 0.0], [-10.047, 10.047, 0.0], [0.0, 0.0, 50.4]], "symbols": "Na O Hg O Na Na O Hg O Na Na O Hg O Na Na O Hg O Na Na O Hg O Na Na O Hg O Na Na O Hg O Na Na O Hg O Na Na O Hg O Na Na O Hg O Na Na O Hg O Na Na O Hg O Na Na O Hg O Na Na O Hg O Na Na O Hg O Na Na O Hg O Na Na O Hg O Na Na O Hg O Na Si Si Si Si V V V V V V Si Si Si Si V V V V V V Si Si Si Si Si Si V V V V V V Si Si Si Si V V V V V V Si Si Si Si Si Si V V V V V V Si Si Si Si V V V V V V Si Si Si Si Si Si V V V V V V Si Si Si Si V V V V V V Si Si", "substrate_atoms": 90, "positions_from_the_learned_potential_A": [[-5.02, 8.37, 7.31], [-6.69, 6.7, 7.63], [-6.69, 6.7, 9.63], [-3.35, 10.05, 11.61], [-5.02, 8.37, 11.97], [-6.7, 6.7, 13.89], [-5.02, 8.37, 14.26], [-5.02, 8.37, 16.26], [-5.02, 8.37, 18.25], [-6.7, 6.7, 18.62], [-5.05, 8.4, 20.53], [-3.38, 10.07, 20.92], [-3.07, 9.75, 22.96], [-3.86, 9.41, 26.6], [-5.32, 7.99, 25.62], [-8.37, 8.37, 7.31], [-6.69, 10.05, 7.63], [-6.69, 10.05, 9.63], [-6.7, 10.05, 11.61], [-8.37, 8.37, 11.97], [-6.7, 10.05, 13.89], [-5.02, 11.72, 14.26], [-8.37, 8.37, 16.26], [-8.37, 8.37, 18.25], [-6.7, 10.05, 18.62], [-5.03, 11.72, 20.62], [-6.7, 10.04, 20.95], [-6.69, 10.03, 22.92], [-6.68, 10.01, 24.93], [-4.97, 11.63, 25.41], [-1.67, 5.02, 7.31], [-3.34, 3.35, 7.63], [-3.34, 3.35, 9.63], [-0.0, 6.7, 11.61], [-1.67, 5.02, 11.97], [-3.35, 3.35, 13.89], [-1.67, 5.02, 14.26], [-1.67, 5.02, 16.26], [-1.67, 5.02, 18.25], [-3.35, 3.35, 18.62], [-1.68, 5.01, 20.62], [-0.0, 6.69, 20.95], [-0.07, 6.69, 22.93], [-0.14, 6.69, 24.94], [-1.86, 5.05, 25.4], [-5.02, 5.02, 7.31], [-3.34, 6.7, 7.63], [-3.34, 6.7, 9.63], [-3.35, 6.7, 11.61], [-5.02, 5.02, 11.97], [-3.35, 6.7, 13.89], [-1.67, 8.37, 14.26], [-5.02, 5.02, 16.26], [-5.02, 5.02, 18.25], [-3.35, 6.7, 18.62], [-1.65, 8.35, 20.54], [-3.33, 6.67, 20.92], [-3.66, 7.0, 22.95], [-3.95, 6.15, 26.6], [-2.07, 8.04, 25.65], [-8.37, 11.72, 7.31], [-10.04, 10.05, 7.63], [-10.04, 10.05, 9.63], [3.35, 3.35, 11.61], [1.67, 1.67, 11.97], [0.0, 0.0, 13.89], [1.67, 1.67, 14.26], [1.67, 1.67, 16.26], [1.67, 1.67, 18.25], [0.0, 0.0, 18.62], [-8.34, 11.69, 20.55], [-10.02, 10.02, 20.91], [-0.28, 0.31, 22.95], [0.59, 0.68, 26.63], [-7.99, 12.08, 25.6], [-1.67, 1.67, 7.31], [0.01, 3.35, 7.63], [0.01, 3.35, 9.63], [-0.0, 3.35, 11.61], [-1.67, 1.67, 11.97], [0.0, 3.35, 13.89], [1.67, 5.02, 14.26], [-1.67, 1.67, 16.26], [-1.67, 1.67, 18.25], [0.0, 3.35, 18.62], [-1.7, 1.7, 20.55], [-0.02, 3.37, 20.92], [0.29, 3.06, 22.96], [0.77, 3.86, 26.64], [-1.21, 2.0, 25.64], [-4.13, 7.53, 43.07], [-5.8, 5.86, 43.09], [-8.11, 9.87, 42.6], [-5.18, 10.22, 42.6], [-6.31, 8.02, 42.29], [-6.97, 12.06, 42.29], [-3.87, 8.95, 40.92], [0.63, 1.1, 40.91], [-6.64, 10.04, 40.52], [-8.32, 8.37, 40.54], [-7.29, 12.37, 39.91], [-6.0, 7.72, 39.91], [-8.47, 10.19, 38.83], [-4.82, 9.89, 38.83], [0.89, 2.51, 38.33], [-0.78, 0.83, 38.32], [-6.92, 8.64, 37.72], [-6.37, 11.44, 37.71], [-4.53, 9.61, 36.47], [-8.75, 10.47, 36.47], [2.22, 2.84, 36.32], [-5.46, 7.2, 36.32], [-8.32, 8.37, 35.33], [-6.64, 10.04, 35.34], [-3.78, 8.88, 34.34], [0.55, 1.17, 34.34], [-7.08, 12.15, 34.19], [-6.21, 7.93, 34.19], [-8.05, 9.77, 32.97], [-5.24, 10.31, 32.97], [-5.8, 5.86, 32.32], [-4.13, 7.54, 32.32], [-6.49, 8.2, 31.86], [-6.79, 11.88, 31.86], [-4.28, 9.39, 30.68], [-9.0, 10.7, 30.68], [-8.32, 8.37, 30.24], [-6.64, 10.04, 30.3], [2.33, 2.7, 29.74], [-5.57, 7.34, 29.73], [-8.89, 10.44, 28.17], [-4.4, 9.67, 28.16], [-6.9, 8.79, 28.19], [-6.39, 11.31, 28.19], [0.89, 2.51, 43.07], [-0.78, 0.83, 43.09], [-3.09, 4.85, 42.6], [-0.15, 5.2, 42.6], [-1.29, 2.99, 42.29], [-1.95, 7.04, 42.29], [1.15, 3.92, 40.92], [-4.39, 6.12, 40.91], [-1.62, 5.02, 40.52], [-3.29, 3.35, 40.54], [-2.26, 7.34, 39.91], [-0.98, 2.7, 39.91], [-3.44, 5.17, 38.83], [0.21, 4.87, 38.83], [-4.13, 7.53, 38.33], [-5.81, 5.86, 38.32], [-1.9, 3.62, 37.72], [-1.34, 6.42, 37.71], [0.49, 4.59, 36.47], [-3.73, 5.45, 36.47], [-2.8, 7.86, 36.32], [-0.44, 2.18, 36.32], [-3.29, 3.34, 35.33], [-1.62, 5.02, 35.34], [1.24, 3.85, 34.34], [-4.48, 6.19, 34.34], [-2.05, 7.13, 34.19], [-1.18, 2.91, 34.19], [-3.03, 4.75, 32.97], [-0.21, 5.29, 32.96], [-0.79, 0.83, 32.32], [0.89, 2.5, 32.32], [-1.45, 3.19, 31.86], [-1.79, 6.85, 31.86], [0.71, 4.34, 30.68], [-3.95, 5.7, 30.68], [-3.3, 3.34, 30.29], [-1.62, 5.02, 30.23], [-2.65, 7.76, 29.73], [-0.58, 2.27, 29.74], [-3.68, 5.6, 28.16], [0.45, 4.44, 28.16], [-2.03, 3.6, 28.18], [-1.2, 6.44, 28.18]], "relaxed_positions_A": [[-5.02, 8.37, 7.31], [-6.69, 6.7, 7.63], [-6.69, 6.7, 9.63], [-3.35, 10.05, 11.61], [-5.02, 8.37, 11.97], [-6.7, 6.7, 13.89], [-5.02, 8.37, 14.26], [-5.02, 8.37, 16.26], [-5.02, 8.37, 18.25], [-6.7, 6.7, 18.62], [-5.05, 8.38, 20.54], [-3.39, 10.07, 20.95], [-3.08, 9.76, 22.99], [-3.84, 9.42, 26.62], [-5.3, 8.01, 25.61], [-8.37, 8.37, 7.31], [-6.69, 10.05, 7.63], [-6.69, 10.05, 9.63], [-6.7, 10.05, 11.61], [-8.37, 8.37, 11.97], [-6.7, 10.05, 13.89], [-5.02, 11.72, 14.26], [-8.37, 8.37, 16.26], [-8.37, 8.37, 18.25], [-6.7, 10.05, 18.62], [-5.03, 11.72, 20.6], [-6.7, 10.04, 20.94], [-6.69, 10.01, 22.9], [-6.68, 9.98, 24.9], [-4.96, 11.58, 25.37], [-1.67, 5.02, 7.31], [-3.34, 3.35, 7.63], [-3.34, 3.35, 9.63], [-0.0, 6.7, 11.61], [-1.67, 5.02, 11.97], [-3.35, 3.35, 13.89], [-1.67, 5.02, 14.26], [-1.67, 5.02, 16.26], [-1.67, 5.02, 18.25], [-3.35, 3.35, 18.62], [-1.68, 5.01, 20.6], [-0.0, 6.69, 20.94], [-0.07, 6.67, 22.9], [-0.14, 6.67, 24.9], [-1.93, 5.08, 25.35], [-5.02, 5.02, 7.31], [-3.34, 6.7, 7.63], [-3.34, 6.7, 9.63], [-3.35, 6.7, 11.61], [-5.02, 5.02, 11.97], [-3.35, 6.7, 13.89], [-1.67, 8.37, 14.26], [-5.02, 5.02, 16.26], [-5.02, 5.02, 18.25], [-3.35, 6.7, 18.62], [-1.66, 8.35, 20.55], [-3.33, 6.66, 20.94], [-3.64, 6.97, 22.98], [-3.92, 6.16, 26.61], [-2.05, 8.07, 25.63], [-8.37, 11.72, 7.31], [-10.04, 10.05, 7.63], [-10.04, 10.05, 9.63], [3.35, 3.35, 11.61], [1.67, 1.67, 11.97], [0.0, 0.0, 13.89], [1.67, 1.67, 14.26], [1.67, 1.67, 16.26], [1.67, 1.67, 18.25], [0.0, 0.0, 18.62], [-8.35, 11.71, 20.55], [-10.01, 10.02, 20.95], [-0.26, 0.29, 22.98], [0.56, 0.69, 26.66], [-8.01, 12.05, 25.58], [-1.67, 1.67, 7.31], [0.01, 3.35, 7.63], [0.01, 3.35, 9.63], [-0.0, 3.35, 11.61], [-1.67, 1.67, 11.97], [0.0, 3.35, 13.89], [1.67, 5.02, 14.26], [-1.67, 1.67, 16.26], [-1.67, 1.67, 18.25], [0.0, 3.35, 18.62], [-1.69, 1.7, 20.55], [-0.02, 3.39, 20.95], [0.29, 3.08, 22.99], [0.78, 3.84, 26.68], [-1.32, 2.0, 25.58], [-4.12, 7.54, 43.11], [-5.79, 5.86, 43.12], [-8.1, 9.88, 42.64], [-5.17, 10.22, 42.64], [-6.3, 8.02, 42.32], [-6.96, 12.07, 42.33], [-3.86, 8.95, 40.96], [0.64, 1.1, 40.95], [-6.64, 10.05, 40.56], [-8.31, 8.38, 40.57], [-7.28, 12.37, 39.95], [-5.99, 7.73, 39.95], [-8.46, 10.2, 38.86], [-4.81, 9.9, 38.87], [0.9, 2.51, 38.36], [-0.78, 0.84, 38.36], [-6.92, 8.65, 37.75], [-6.36, 11.45, 37.75], [-4.53, 9.62, 36.51], [-8.75, 10.48, 36.51], [2.23, 2.85, 36.36], [-5.45, 7.21, 36.36], [-8.31, 8.37, 35.36], [-6.64, 10.05, 35.37], [-3.78, 8.88, 34.37], [0.55, 1.17, 34.37], [-7.07, 12.16, 34.23], [-6.2, 7.94, 34.23], [-8.03, 9.77, 33.01], [-5.24, 10.32, 33.01], [-5.8, 5.86, 32.34], [-4.13, 7.54, 32.35], [-6.49, 8.2, 31.89], [-6.78, 11.9, 31.9], [-4.28, 9.38, 30.68], [-8.99, 10.71, 30.69], [-8.31, 8.37, 30.28], [-6.64, 10.05, 30.33], [2.35, 2.71, 29.75], [-5.57, 7.35, 29.74], [-8.9, 10.45, 28.19], [-4.38, 9.66, 28.18], [-6.91, 8.84, 28.2], [-6.37, 11.27, 28.2], [0.9, 2.51, 43.11], [-0.77, 0.84, 43.12], [-3.08, 4.86, 42.64], [-0.15, 5.2, 42.64], [-1.28, 3.0, 42.32], [-1.94, 7.05, 42.33], [1.16, 3.93, 40.96], [-4.38, 6.13, 40.95], [-1.61, 5.03, 40.56], [-3.29, 3.35, 40.57], [-2.26, 7.35, 39.95], [-0.97, 2.7, 39.95], [-3.44, 5.17, 38.86], [0.21, 4.88, 38.87], [-4.13, 7.54, 38.36], [-5.8, 5.86, 38.36], [-1.89, 3.62, 37.75], [-1.34, 6.42, 37.75], [0.5, 4.59, 36.51], [-3.72, 5.46, 36.51], [-2.8, 7.87, 36.36], [-0.43, 2.18, 36.36], [-3.29, 3.35, 35.36], [-1.61, 5.02, 35.37], [1.25, 3.86, 34.37], [-4.47, 6.2, 34.37], [-2.05, 7.13, 34.23], [-1.18, 2.92, 34.23], [-3.01, 4.75, 33.01], [-0.22, 5.31, 33.01], [-0.78, 0.84, 32.34], [0.9, 2.51, 32.35], [-1.44, 3.21, 31.9], [-1.79, 6.85, 31.89], [0.72, 4.34, 30.69], [-3.95, 5.71, 30.68], [-3.29, 3.35, 30.33], [-1.61, 5.03, 30.27], [-2.64, 7.76, 29.74], [-0.58, 2.29, 29.75], [-3.68, 5.61, 28.18], [0.47, 4.44, 28.19], [-2.06, 3.63, 28.19], [-1.15, 6.43, 28.19]], "largest_force_eV_per_A": 0.021}, "notes_on_the_results": {"warnings": ["The joined cell has rearranged, moving an atom of O in Na₂HgO₂ by 2.0 Å, and another search could end elsewhere.", "The crystals have begun to react or mix, and the values include that. These atoms have lost at least half of their shortest bonds to their own crystal, and are bonded to the other: 4 O of Na₂HgO₂ (from Hg to V)."]}, "run_times": ["structure search with the learned potential PET-MAD and D3 (178 atoms): 449 s on 16 vCPUs (AMD EPYC).", "r²SCAN+rVV10 potentials and edges of a bulk crystal in our DFT code (5 atoms): 4 s on 16 vCPUs (AMD EPYC).", "HSE06 band edges of a bulk crystal in our DFT code (5 atoms): 7 s on 16 vCPUs (AMD EPYC).", "r²SCAN+rVV10 relaxation of a slab in our DFT code, 3 runs (88 to 178 atoms): 215 to 1,476 s each on 16 vCPUs (Intel Xeon).", "r²SCAN+rVV10 single point of a slab in our DFT code, 3 runs (88 to 178 atoms): 85 to 397 s each on 16 vCPUs (Intel Xeon)."]}